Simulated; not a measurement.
{"formula": "PaSe5", "space_group": "Cmcm", "property": "electric field gradients and quadrupole couplings", "method": {"name": "r²SCAN+rVV10", "program": "dft", "known_error": "In our tests on 74 crystals, 83 quadrupole couplings of various elements lay typically 10% from the measured ones, and within 25% four times in five, though small ones can be far off."}, "notes": ["The gradients are for atoms at rest. Vzz is the tensor's principal value of largest size. A site's number counts its element's sites in the structure's order.", "Spin–orbit coupling is left out, which can move the gradients at and beside Pa. In our tests it moved some heavy elements' by next to nothing, and Bi's in Bi₂Se₃ by over half.", "The remaining notes are on the crystal's structure and ground state.", "Few compounds of Pa have been made, so a missing competing phase is likelier than usual."], "caution": "The crystal's structure or ground state is in some doubt; see the notes after the results.", "values": {"sites": {"Pa": {"Vzz_1e21_V_per_m2": null}, "Se1": {"Vzz_1e21_V_per_m2": 7.2, "asymmetry": 0.0, "Vzz_axis": "along c"}, "Se2": {"Vzz_1e21_V_per_m2": 47.4, "asymmetry": 0.74, "Vzz_axis": "along a"}, "Se3": {"Vzz_1e21_V_per_m2": 49.0, "asymmetry": 0.1, "Vzz_axis": "towards a neighbouring Se"}}}, "structure": {"cell": {"a": 4.125, "b": 13.104, "c": 13.386}, "sites": [["Pa", "4c", 0, 0.2079, 0.25], ["Se", "4c", 0, 0.8458, 0.25], ["Se", "8f", 0, 0.2826, 0.0382], ["Se", "8f", 0, 0.4212, 0.6614]], "relaxed_in": "r²SCAN+rVV10", "starting_structure": "a guess, made by putting other elements into a known structure and scaling its cell"}, "ground_state": {"method": "r²SCAN+rVV10", "program": "dft", "energy_above_hull_meV_per_atom": 115, "magnetic_order": "none"}, "notes_on_the_results": {"notes": ["In 10²¹ V/m², Vzz comes out as −18.8 (asymmetry 0.54) at Pa. That isn't given as a value, since the f shell may be partly filled, and this calculation can't be relied on for which of its orbitals are filled.", "By Löwdin's projections, Se1's p orbital along the axis of Vzz holds 1.43 electrons, and the two across it 1.45 each on average; Se2's p orbital along the axis of Vzz holds 1.01 electrons, and the two across it 1.54 each on average; Se3's p orbital along the axis of Vzz holds 1.02 electrons, and the two across it 1.55 each on average. These counts move charge from anions to cations, so they compare only between sites with like neighbours, and to about 0.03 electron. In our tests such counts followed large changes of a gradient, but not always those of about 10%.", "The remaining notes are on the crystal's structure and ground state.", "The crystal's relaxation moved far from the starting structure."]}, "run_times": {"this_property": ["r²SCAN+rVV10 single point with electric field gradients, 2 runs (12 atoms): 35 s (288 k-points) and 52 s (576 k-points) on 16 vCPUs (Intel Xeon).", "r²SCAN+rVV10 single point (12 atoms, 288 k-points): 45 s on 16 vCPUs (Intel Xeon).", "Together these used 35 vCPU-minutes."]}}